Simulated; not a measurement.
{"material": "Fm-3m Rh(110) on F-43m ZnS(110)", "family": "metals on semiconductors and insulators", "design": {"substrate": "ZnS", "film": "Rh", "fit": 1}, "method": "One abrupt interface between two stoichiometric slabs in vacuum, at 0 K, with the film strained to the substrate. Indices are on the axes of each space group's standard setting. Each crystal was relaxed beforehand in r²SCAN+rVV10 in VASP. The learned potential PET-MAD ranked its faces and endings, and with D3 chose the arrangement, and but for magnetic metals and some other magnets set the film's thinning and inner displacements and each slab's far face, which DFT holds as they are. r²SCAN+rVV10 in our DFT code (PAW, 480 eV, dipole correction) relaxed up to 6 Å on each side of the interface, and the same atoms of each slab alone, for up to three pairs of endings. The values are those of the pair with the highest work of separation less the cost of its two cuts, which is the potential's less what the bare slabs gain in DFT. Band edges are those of the unstrained bulk crystals in HSE06, plus any spin–orbit shift from r²SCAN in VASP, lined up by the atoms' potentials in each slab's middle, and followed to the interface along any field there.", "check_against_measurements": {"summary": "The barriers were compared with published measurements on 249 pairs, whatever face was measured and with a pair's two barriers related by its measured gap, and were 0.45 eV off for electrons and 0.53 for holes (root mean square), with the largest misses on wide gaps. Their differences between two substrates under one metal beat predicting none, though for electrons only narrowly without the gaps of over 5 eV, but those between two metals on one substrate didn't: they were 0.44 eV off against 0.38, though 70% of those measured at 0.2 eV or more had the right sign. The works were compared with those of 62 pairs, mostly from liquid drops on ceramics or glass and then raised by 28% (the median by which the solid metals' calculated surface energies exceed their liquids' measured surface tensions), and were 0.76 J/m² too high on average, most of all on nitrides, SiC and diamond, and their differences were worse than predicting none (1.04 against 0.54 J/m²). The dipole is unchecked. Where two metals' barriers were calculated to differ by 0.65 eV or more, the measured difference was typically a third of that, so a ranking of metals is the calculation's, and may not hold in real contacts. The 25 electron barriers that were calculated at 0.6 eV or less, with 1.5 eV or more for holes, were 0.5 eV too low on average. About a fifth of the library was added after this comparison: most of its magnets, ordered alloys and semimetals, every crystal of over 24 atoms, and those with Pr, Nd or a noble gas. Eleven electron barriers with those metals, seven of them Cr's, were then 0.77 eV off, or 0.43 without Cr on BN, which was 2.2 eV too low. Three more were stopped unfinished.", "properties": {"electron barrier": {"bar": "missed, with an error in a change of substrate of 0.63 eV, against a bar of 0.40 and 1.31 for predicting no change", "least_change_taken_as_resolved": "0.65 eV"}, "hole barrier": {"bar": "missed, with an error in a change of substrate of 0.80 eV, against a bar of 0.40 and 1.71 for predicting no change", "least_change_taken_as_resolved": "0.8 eV"}}, "failed": {"a barrier's change between two metals on one substrate": "an error of 0.44 eV, against a bar of 0.40 and 0.38 for predicting no change", "work of separation": "an error in a change of 1.04 J/m², against a bar of 0.45 and 0.54 for predicting no change"}}, "known_limit": "Against measurements of liquid metals on crystals with a gap, this method's works of separation did worse than predicting no change. They are those of ideal, clean faces, and can be many times the measured ones, above all on diamond, SiC and nitrides. Our DFT code often warns that a k-mesh, which is shifted off Γ, lacks the crystal's symmetry. For 107 bulk crystals with that warning, the HSE06 gaps were within 0.1 eV of VASP's. Its effect on the slabs is untested.", "warnings": ["Nothing tests how far the two crystals would react in time, or whether this interface could be grown. Other faces, endings or oxygen contents can give very different values."], "caution": "Some of these results are doubtful; see the notes after them.", "substrate": {"formula": "ZnS", "space_group": "F-43m", "lattice_lengths_A": [5.37, 5.37, 5.37], "face": "(110)", "cells_in_the_ending": 1, "outer_planes_before_relaxing": "ZnS, ZnS at 1.9 Å", "on_the_relaxed_bare_face": "each element's outermost atom lies at a depth of 0.0 Å for S and 0.6 Å for Zn", "hse06_gap_eV": 3.4, "r2scan_rvv10_gap_without_spin_orbit_coupling_eV": 2.7, "spin_orbit_coupling_included": true, "bare_ionisation_energy_eV": 6.79, "bare_electron_affinity_eV": 3.39}, "film": {"formula": "Rh", "space_group": "Fm-3m", "lattice_lengths_A": [3.795, 3.795, 3.795], "face": "(110)", "cells_in_the_ending": 1, "outer_planes_before_relaxing": "Rh, Rh at 1.3 Å, Rh at 2.7 Å", "note": "The lattice lengths are the unstrained crystal's, and the bare levels the strained film's.", "bare_work_function_eV": 4.55}, "fit": "2 cells of Rh(110) on 1 of ZnS(110), with [001] along [1-10], in 20.4 Å² and 38 atoms; the film is strained by +0.1% and +0.1% in the plane and +0.2% along its normal", "values": {"electron_barrier_eV": 1.54, "hole_barrier_eV": 1.87, "work_of_separation_J_per_m2": 2.38, "shortest_distance_across_A": 2.21, "interface_dipole_eV": -0.38}, "standard_errors": {}, "definitions": {"electron_barrier_eV": "The substrate's conduction edge less the Fermi level.", "hole_barrier_eV": "The Fermi level less the substrate's valence edge.", "work_of_separation_J_per_m2": "The energy to part the interface into two relaxed slabs, with the film still strained.", "shortest_distance_across_A": "The shortest distance between an atom of the substrate and one of the film.", "interface_dipole_eV": "How far joining raises the film's levels against the substrate's, from where a common vacuum level puts them."}, "search": ["the learned potential PET-MAD, with D3's dispersion, relaxed 32 placings, and has a work of separation of 2.19 J/m² for this one", "ZnS ends, before relaxing and in one cell of its face, in ZnS, ZnS at 1.9 Å"], "other_endings": [], "bonding": "shortest distance across 2.21 Å (Rh–S, the film's atom first); contacts within 1.17 times their covalent radii and 0.7 Å of both atoms' shortest: Rh–S 9.8 per nm² at 2.21–2.22 Å, Rh–Zn 24.5 per nm² at 2.62–2.71 Å", "structure": {"cell_A": [[3.798, 0.0, 0.0], [0.0, 5.37, 0.0], [0.0, 0.0, 43.2]], "symbols": "Zn S Zn S Zn S Zn S Zn S Zn S Zn S Zn S Zn S Zn S Rh Rh Rh Rh Rh Rh Rh Rh Rh Rh Rh Rh Rh Rh Rh Rh Rh Rh", "substrate_atoms": 20, "positions_from_the_learned_potential_A": [[1.9, 3.07, 7.4], [3.8, 4.12, 6.83], [0.0, 5.37, 8.77], [1.9, 1.34, 8.87], [1.9, 2.7, 10.78], [0.0, 4.05, 10.73], [3.8, 5.37, 12.65], [1.9, 1.34, 12.65], [1.9, 2.69, 14.55], [3.8, 4.03, 14.55], [0.0, 0.0, 16.45], [1.9, 1.34, 16.45], [1.9, 2.69, 18.35], [0.0, 4.03, 18.35], [0.0, 5.36, 20.26], [1.9, 1.31, 20.21], [1.91, 2.72, 22.01], [0.01, 4.03, 22.17], [3.8, 4.36, 24.5], [1.85, 1.54, 24.04], [1.9, 0.23, 36.37], [3.79, 1.57, 35.17], [1.9, 2.92, 33.81], [3.79, 1.57, 32.44], [1.89, 0.23, 31.14], [3.79, 1.57, 29.81], [1.89, 0.23, 28.43], [3.79, 1.58, 27.15], [1.9, 0.21, 25.79], [1.9, 2.91, 36.37], [3.79, 4.25, 35.17], [1.9, 0.23, 33.81], [3.79, 4.26, 32.44], [1.89, 2.92, 31.14], [3.79, 4.26, 29.8], [1.89, 2.91, 28.43], [3.79, 4.25, 27.12], [1.89, 2.94, 25.76]], "relaxed_positions_A": [[1.9, 3.07, 7.4], [3.8, 4.12, 6.83], [0.0, 5.37, 8.77], [1.9, 1.34, 8.87], [1.9, 2.7, 10.78], [0.0, 4.05, 10.73], [3.8, 5.37, 12.65], [1.9, 1.34, 12.65], [1.9, 2.69, 14.55], [3.8, 4.03, 14.55], [0.0, 0.0, 16.45], [1.9, 1.34, 16.45], [1.9, 2.69, 18.35], [0.0, 4.03, 18.35], [-0.0, 5.36, 20.27], [1.9, 1.31, 20.21], [1.9, 2.71, 22.01], [-0.0, 4.03, 22.17], [3.79, 4.35, 24.51], [1.89, 1.56, 24.05], [1.9, 0.23, 36.4], [3.79, 1.57, 35.19], [1.9, 2.92, 33.83], [3.79, 1.57, 32.46], [1.89, 0.23, 31.17], [3.79, 1.57, 29.83], [1.89, 0.23, 28.46], [3.79, 1.58, 27.2], [1.89, 0.23, 25.81], [1.9, 2.91, 36.4], [3.79, 4.26, 35.19], [1.9, 0.23, 33.83], [3.79, 4.26, 32.46], [1.89, 2.92, 31.17], [3.79, 4.26, 29.82], [1.89, 2.91, 28.47], [3.79, 4.25, 27.14], [1.89, 2.91, 25.81]], "largest_force_eV_per_A": 0.013}, "notes_on_the_results": {"warnings": ["The crystals have begun to react or mix, and the values include that. These atoms have lost at least half of their shortest bonds to their own crystal, and are bonded to the other: 1 Zn of ZnS (from S to Rh) and 1 S of ZnS (from Zn to Rh)."]}, "run_times": ["structure search with the learned potential PET-MAD and D3 (38 atoms): 71 s on 16 vCPUs (AMD EPYC).", "r²SCAN+rVV10 potentials and edges of a bulk crystal in our DFT code (2 atoms): 4 s on 16 vCPUs (AMD EPYC).", "HSE06 band edges of a bulk crystal in our DFT code (2 atoms): 9 s on 16 vCPUs (Intel Xeon).", "r²SCAN+rVV10 relaxation of a slab in our DFT code, 3 runs (18 to 38 atoms): 19 to 66 s each on 16 vCPUs (AMD EPYC).", "r²SCAN+rVV10 single point of a slab in our DFT code, 3 runs (18 to 38 atoms): 9 to 40 s each on 16 vCPUs (AMD EPYC)."]}